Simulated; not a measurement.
{"series": "The (110) films of Ta (bcc), with N on the upper face", "what_changes": "the thickness", "about": "These values are gathered from the members' own records, and the series may have further members that aren't given here. A pair of members is compared in the methods that have both. The methods disagree on it if two put it in opposite orders, each by more than any stated margin, and it's otherwise too close to tell if one is within that margin. Signs are counted likewise. A percentage is null where the mean size is within the margin. Agreement between methods doesn't show that they're right.", "quantities": [{"quantity": "the ballistic conductance per area along [1-1-1], in 1/(fΩ m²)", "methods_and_checks": ["Plane-wave DFT in VASP, for perfect, free-standing cuts through the crystal, relaxed in r²SCAN, and scaled to each other method's lattice. The cover has one atom in every 2 repeats of the bare film, or 6.5 per nm². It's perfectly ordered, so it changes the bands but scatters nothing. Its atoms lie 3.3 Å apart, in rows that are 4.7 Å apart and run at 55° to [1-1-1] and 0° to [001]. PBEsol+SOC has spin–orbit coupling. Sizes are nominal. The ballistic conductance counts the open channels at 300 K, and isn't a resistivity. It hasn't been checked against measurements."], "members": [{"member": "0.70 nm, of Ta6N", "r²SCAN": 0.864, "PBEsol": 0.89, "RPBE": 0.862, "PBEsol+SOC": 0.862}, {"member": "1.17 nm, of Ta10N", "r²SCAN": 0.971, "PBEsol": 1.03, "RPBE": 0.961, "PBEsol+SOC": 1.02}], "agreement": {"margin": 0.05, "all methods": {"on_each_member's_sign": {"agree": 2, "disagree": 0}, "on_each_pair's_order": {"agree": 1, "disagree": 0}}, "PBEsol against r²SCAN": {"on_each_member's_sign": {"agree": 2, "disagree": 0}, "on_each_pair's_order": {"agree": 1, "disagree": 0}, "mean_difference": 0.0425, "mean_absolute_difference_as_percent_of_the_mean_size": 4.6, "mean_absolute_difference_in_changes_between_members_as_percent_of_their_mean_size": 30.8}, "RPBE against r²SCAN": {"on_each_member's_sign": {"agree": 2, "disagree": 0}, "on_each_pair's_order": {"agree": 1, "disagree": 0}, "mean_difference": -0.006, "mean_absolute_difference_as_percent_of_the_mean_size": 0.7, "mean_absolute_difference_in_changes_between_members_as_percent_of_their_mean_size": 7.5}, "PBEsol+SOC against r²SCAN": {"on_each_member's_sign": {"agree": 2, "disagree": 0}, "on_each_pair's_order": {"agree": 1, "disagree": 0}, "mean_difference": 0.0235, "mean_absolute_difference_as_percent_of_the_mean_size": 2.8, "mean_absolute_difference_in_changes_between_members_as_percent_of_their_mean_size": 47.7}}}, {"quantity": "the ballistic conductance per area along [001], in 1/(fΩ m²)", "methods_and_checks": ["Plane-wave DFT in VASP, for perfect, free-standing cuts through the crystal, relaxed in r²SCAN, and scaled to each other method's lattice. The cover has one atom in every 2 repeats of the bare film, or 6.5 per nm². It's perfectly ordered, so it changes the bands but scatters nothing. Its atoms lie 3.3 Å apart, in rows that are 4.7 Å apart and run at 55° to [1-1-1] and 0° to [001]. PBEsol+SOC has spin–orbit coupling. Sizes are nominal. The ballistic conductance counts the open channels at 300 K, and isn't a resistivity. It hasn't been checked against measurements."], "members": [{"member": "0.70 nm, of Ta6N", "r²SCAN": 1.07, "PBEsol": 1.06, "RPBE": 1.05, "PBEsol+SOC": 1.06}, {"member": "1.17 nm, of Ta10N", "r²SCAN": 1.35, "PBEsol": 1.42, "RPBE": 1.34, "PBEsol+SOC": 1.42}], "agreement": {"margin": 0.05, "all methods": {"on_each_member's_sign": {"agree": 2, "disagree": 0}, "on_each_pair's_order": {"agree": 1, "disagree": 0}}, "PBEsol against r²SCAN": {"on_each_member's_sign": {"agree": 2, "disagree": 0}, "on_each_pair's_order": {"agree": 1, "disagree": 0}, "mean_difference": 0.03, "mean_absolute_difference_as_percent_of_the_mean_size": 3.3, "mean_absolute_difference_in_changes_between_members_as_percent_of_their_mean_size": 28.6}, "RPBE against r²SCAN": {"on_each_member's_sign": {"agree": 2, "disagree": 0}, "on_each_pair's_order": {"agree": 1, "disagree": 0}, "mean_difference": -0.015, "mean_absolute_difference_as_percent_of_the_mean_size": 1.2, "mean_absolute_difference_in_changes_between_members_as_percent_of_their_mean_size": 3.6}, "PBEsol+SOC against r²SCAN": {"on_each_member's_sign": {"agree": 2, "disagree": 0}, "on_each_pair's_order": {"agree": 1, "disagree": 0}, "mean_difference": 0.03, "mean_absolute_difference_as_percent_of_the_mean_size": 3.3, "mean_absolute_difference_in_changes_between_members_as_percent_of_their_mean_size": 28.6}}}, {"quantity": "the adsorption energy over half a molecule, in eV", "methods_and_checks": ["Plane-wave DFT in VASP, for perfect, free-standing cuts through the crystal, relaxed in r²SCAN, and scaled to each other method's lattice. The cover has one atom in every 2 repeats of the bare film, or 6.5 per nm². It's perfectly ordered, so it changes the bands but scatters nothing. Its atoms lie 3.3 Å apart, in rows that are 4.7 Å apart and run at 55° to [1-1-1] and 0° to [001]. PBEsol+SOC has spin–orbit coupling. Sizes are nominal. The ballistic conductance counts the open channels at 300 K, and isn't a resistivity. It hasn't been checked against measurements."], "members": [{"member": "0.70 nm, of Ta6N", "r²SCAN": -2.5, "PBEsol": -2.32, "RPBE": -1.93}, {"member": "1.17 nm, of Ta10N", "r²SCAN": -2.41, "PBEsol": -2.24, "RPBE": -1.84}], "agreement": {"margin": 0.03, "all methods": {"on_each_member's_sign": {"agree": 2, "disagree": 0}, "on_each_pair's_order": {"agree": 1, "disagree": 0}}, "PBEsol against r²SCAN": {"on_each_member's_sign": {"agree": 2, "disagree": 0}, "on_each_pair's_order": {"agree": 1, "disagree": 0}, "mean_difference": 0.175, "mean_absolute_difference_as_percent_of_the_mean_size": 7.1, "mean_absolute_difference_in_changes_between_members_as_percent_of_their_mean_size": 11.1}, "RPBE against r²SCAN": {"on_each_member's_sign": {"agree": 2, "disagree": 0}, "on_each_pair's_order": {"agree": 1, "disagree": 0}, "mean_difference": 0.57, "mean_absolute_difference_as_percent_of_the_mean_size": 23.2, "mean_absolute_difference_in_changes_between_members_as_percent_of_their_mean_size": 0.0}}}]}